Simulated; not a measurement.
{"formula": "Hf2AuGa3", "space_group": "Cm", "property": "orbital make-up of the electronic states", "method": {"name": "r²SCAN, with Löwdin's projections of the states", "program": "our DFT code", "known_error": "In our tests on 61 crystals, our DFT code and VASP agreed within 0.05 eV on a centre and 1 point on a share nine times in ten, but another choice of orbitals often changes a share by 10 to 60% of itself, and typically moves a centre by 0.1 eV, or by 0.3 for an early metal's d and 0.7 for a metal's p."}, "notes": ["Our DFT code projects the states on free atoms' orbitals, made orthogonal by Löwdin's method, and our own script averages over energy, so counts and shares are approximate.", "A shell's centre is the mean energy of the middle 80% of its filled states, over all its element's atoms, and its marks are the means around their 10% and 90% points. Its count includes its share of the bonds, so a formally empty shell has one too.", "Energies are from the Fermi level, and states are counted down to −12 eV, or −17 for Hf 5d, Ga 4s and Ga 4p. A shell may have gaps between its marks, so its centre is a mean and needn't be a level. Weight in a distant band can pull a mark far out, and the centre too.", "Densities of states are of both spins, and are converged to about 5%, except beside narrow peaks and in dips. Those at the Fermi level are averaged over about 0.1 eV, so beside a steep edge they take in its tail.", "The rest of the states lies in shells that aren't named, such as most elements' outer s, or in no orbital, as between the atoms. Most metals' empty p shells aren't projected on, so their neighbours' counts and shares take in part of that weight.", "These states are calculated without spin–orbit coupling, which would split Au 5d and Hf 5d."], "values": {"filled_shells": {"Hf 5d": {"electrons_per_atom": 3.1, "centre_eV": -2.31, "lower_mark_eV": -6.9, "upper_mark_eV": -0.4}, "Au 5d": {"electrons_per_atom": 9.4, "centre_eV": -5.78, "lower_mark_eV": -6.8, "upper_mark_eV": -4.0}, "Ga 4s": {"electrons_per_atom": 1.0, "centre_eV": -7.5, "lower_mark_eV": -10.3, "upper_mark_eV": -2.8}, "Ga 4p": {"electrons_per_atom": 2.4, "centre_eV": -3.77, "lower_mark_eV": -8.2, "upper_mark_eV": -1.0}}, "states_at_the_fermi_level_per_eV_per_atom": 0.4, "mean_states_per_eV_per_atom_in_ranges_from_the_fermi_level": {"−1.5 to 0 eV": 0.53, "−0.3 to 0 eV": 0.4, "0 to 0.3 eV": 0.4, "0 to 1.5 eV": 0.33}, "shares_at_the_fermi_level_percent": {"Hf 5d": 65, "Ga 4p": 20, "Au 5d": 5, "Ga 4s": 3, "the rest": 6}, "states_at_the_fermi_level_per_eV_per_atom_of_its_element": {"Hf 5d": 0.78, "Au 5d": 0.12, "Ga 4s": 0.027, "Ga 4p": 0.16}}, "structure": {"cell": {"a": 10.115, "b": 4.107, "c": 6.583, "beta": 129.95}, "sites": [["Hf", "2a", 0, 0, 0], ["Hf", "2a", 0.1195, 0, 0.625], ["Au", "2a", 0.3957, 0, 0.214], ["Ga", "2a", 0.3993, 0, 0.6159], ["Ga", "2a", 0.7126, 0, 0.4268], ["Ga", "2a", 0.7124, 0, 0.013]], "relaxed_in": "r²SCAN", "starting_structure": "a guess, made by putting other elements into another crystal's structure, and relaxing or resizing it with learned potentials"}, "ground_state": {"method": "r²SCAN", "program": "our DFT code", "energy_above_hull_meV_per_atom": 30, "magnetic_order": "none"}, "notes_on_the_results": {"notes": ["Within 1.5 eV of the Fermi level the density of states, per eV and atom and averaged over about 0.1 eV, is highest (0.67) at −1.00 eV. Within 1.5 eV of the Fermi level it is lowest (0.22) at +0.95 eV."]}, "run_times": {"this_property": ["Our DFT code, r²SCAN single point with density of states (6 atoms, 10×10×10 k-mesh, 18×18×18 k-mesh for the density of states): 1.8 min on 16 vCPUs (AMD EPYC)."]}}